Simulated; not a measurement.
{"material": "amorphous Si₈₅Mg₁₀Y₅ oxynitride with 30% N", "family": "silicate, aluminate and oxynitride glasses", "design": {"Al": 0, "Mg": 10, "Sr": 0, "La": 0, "Y": 5, "Sc": 0, "Ta": 0, "Ti": 0, "nitrogen": 30}, "nominal_atomic_percent": {"Si": 32.31, "Mg": 3.8, "Y": 1.9, "O": 43.39, "N": 18.59}, "method": "One small cell of this glass, which a learned potential quenched from the melt. r²SCAN in the DFT code relaxed the atoms without spin, in a cell whose volume the potential had set, and HSE06 was run on the result. A gap lies between a cell's highest filled and lowest empty levels at Γ, so tail and defect states count. The formation energy is from the elements' crystals and O₂ and N₂ molecules, with no correction. The quench is many orders of magnitude faster than any real melt's, and the glass has no hydrogen or pores, so a deposited film may be denser or lighter. This composition may crystallise, unmix or lose nitrogen when it is really melted.", "check_against_measurements": "None of these values has been checked against measurements.", "atoms_in_the_cell": {"Mg": 3, "N": 14, "O": 33, "Si": 24, "Y": 2}, "shows_crystalline_order": false, "formation_energy_ev_per_atom": -2.321, "r2scan_gap_ev": 3.708, "hse06_gap_ev": 4.65, "relaxation": {"converged": true, "steps": 23, "energy_change_ev": -0.365, "largest_force_left_ev_per_angstrom": 0.03}, "structure_from_the_learned_potential": {"cubic_cell_side_angstrom": 9.955, "positions_angstrom": {"Mg": [[2.028, 3.008, 7.741], [9.522, 5.947, 8.401], [3.906, 1.572, 3.31]], "N": [[8.293, 9.928, 8.478], [5.903, 0.782, 7.099], [9.458, 7.599, 9.523], [0.34, 4.736, 3.786], [1.804, 9.362, 0.168], [4.387, 8.569, 8.151], [0.112, 2.021, 3.714], [0.731, 4.339, 9.157], [4.276, 8.159, 0.908], [5.408, 7.587, 3.534], [5.254, 2.796, 5.147], [4.731, 5.097, 4.588], [2.082, 6.5, 7.901], [4.497, 0.816, 9.833]], "O": [[8.463, 6.395, 2.663], [3.706, 0.691, 5.211], [5.568, 3.526, 9.862], [3.22, 1.194, 7.529], [1.223, 0.064, 4.877], [8.015, 2.341, 8.062], [3.148, 6.792, 3.265], [9.664, 1.924, 0.232], [0.226, 8.411, 1.978], [9.258, 5.961, 6.466], [6.852, 5.129, 6.111], [6.086, 0.122, 4.504], [3.28, 4.578, 9.573], [7.434, 4.227, 3.737], [7.952, 8.859, 3.197], [7.572, 7.161, 7.829], [8.541, 0.928, 5.815], [3.564, 7.222, 5.847], [2.1, 8.988, 6.893], [1.359, 3.115, 1.703], [2.748, 4.104, 6.276], [2.997, 0.351, 2.216], [5.283, 6.176, 9.108], [0.091, 7.613, 4.443], [8.925, 4.155, 1.466], [6.696, 8.3, 9.84], [4.844, 5.613, 1.582], [2.734, 3.159, 3.885], [1.089, 1.743, 6.466], [5.162, 2.247, 2.151], [7.098, 1.505, 0.53], [1.702, 6.547, 0.639], [7.209, 7.709, 5.4]], "Si": [[6.233, 4.285, 4.84], [7.721, 6.491, 6.352], [0.188, 3.518, 0.591], [4.401, 7.081, 2.181], [1.114, 3.325, 3.371], [4.286, 6.715, 4.498], [3.367, 9.646, 0.754], [5.306, 1.111, 5.538], [2.289, 0.478, 6.171], [5.537, 2.032, 0.657], [4.8, 4.931, 0.095], [0.87, 7.982, 0.44], [7.658, 0.954, 7.199], [9.185, 7.768, 3.13], [5.208, 7.779, 9.459], [8.284, 1.436, 9.42], [8.791, 4.834, 2.98], [6.648, 8.586, 4.126], [0.088, 1.231, 5.181], [1.997, 5.561, 9.303], [8.072, 8.292, 8.956], [4.534, 0.381, 8.177], [3.046, 7.772, 7.369], [3.758, 3.786, 5.08]], "Y": [[0.836, 0.623, 2.01], [1.203, 6.147, 5.411]]}}, "structure_relaxed_by_dft": {"cubic_cell_side_angstrom": 9.955, "positions_angstrom": {"Mg": [[2.075, 2.905, 7.91], [0.247, 5.929, 7.882], [3.746, 1.622, 3.371]], "N": [[8.218, 9.894, 8.549], [5.907, 0.791, 7.161], [9.561, 7.469, 8.937], [0.303, 4.851, 3.632], [1.807, 9.284, 0.264], [4.448, 8.472, 8.212], [0.231, 2.006, 3.909], [0.922, 4.222, 9.247], [4.3, 8.054, 0.966], [5.196, 7.707, 3.716], [5.349, 2.828, 5.165], [4.781, 5.139, 4.788], [2.27, 6.423, 8.271], [4.554, 0.707, 9.949]], "O": [[8.37, 6.425, 2.421], [3.687, 0.757, 5.309], [5.479, 3.455, 0.085], [3.261, 1.064, 7.682], [1.23, 9.891, 5.089], [8.017, 2.311, 8.149], [3.109, 6.644, 3.317], [9.685, 1.83, 0.271], [9.433, 8.711, 1.151], [9.488, 6.393, 6.108], [7.144, 5.192, 5.946], [6.111, 0.162, 4.595], [3.254, 4.753, 0.398], [7.391, 4.276, 3.581], [7.46, 8.907, 2.741], [7.393, 7.385, 7.472], [8.573, 0.903, 5.915], [3.281, 7.149, 5.877], [2.092, 8.912, 7.097], [1.338, 2.994, 1.815], [3.003, 3.888, 6.582], [2.985, 0.239, 2.309], [5.252, 6.025, 9.231], [0.032, 8.284, 3.455], [8.928, 4.095, 1.381], [6.806, 8.055, 9.809], [5.176, 5.665, 1.822], [2.735, 3.305, 4.025], [1.131, 1.655, 6.646], [5.155, 2.112, 2.303], [7.112, 1.504, 0.629], [1.341, 6.603, 0.82], [7.489, 7.745, 5.003]], "Si": [[6.31, 4.328, 4.808], [7.875, 6.645, 6.129], [0.24, 3.399, 0.627], [4.442, 7.052, 2.294], [1.105, 3.364, 3.456], [4.198, 6.691, 4.636], [3.377, 9.554, 0.833], [5.308, 1.157, 5.601], [2.317, 0.405, 6.365], [5.542, 1.946, 0.802], [4.86, 4.905, 0.394], [0.706, 8.005, 0.131], [7.66, 0.938, 7.282], [8.753, 7.982, 2.443], [5.267, 7.638, 9.512], [8.274, 1.38, 9.498], [8.74, 4.873, 2.815], [6.546, 8.659, 4.05], [0.153, 1.181, 5.346], [2.017, 5.546, 9.686], [8.076, 8.181, 8.747], [4.606, 0.288, 8.278], [3.046, 7.673, 7.514], [3.833, 3.783, 5.259]], "Y": [[0.794, 0.391, 2.173], [1.06, 6.807, 4.533]]}}, "run_times": ["a learned potential's quench at 7 K/ps in LAMMPS, 4 melts to a run, 4 runs (400 to 402 atoms): 4,256 to 4,359 s each on 4 vCPUs (AMD EPYC).", "a learned potential's quench of 6 small cells in LAMMPS (79 atoms): 311 s on 4 vCPUs (AMD EPYC).", "r²SCAN relaxation, 6 runs (76 to 79 atoms): 21 to 129 s each on 16 vCPUs (Intel Xeon).", "r²SCAN single point, 6 runs (76 to 79 atoms): 6 to 16 s each on 16 vCPUs (Intel Xeon).", "HSE06 single point, 6 runs (76 to 79 atoms): 17 to 39 s each on 16 vCPUs (Intel Xeon)."]}